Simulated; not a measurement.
{"formula": "Ti3VIn2", "space_group": "P-3m1", "property": "Bader charges", "method": {"name": "r²SCAN, with Bader's analysis of the density", "program": "our DFT code", "known_error": "In our tests on over 100 crystals, our DFT code's and VASP's mean charges of an element differed by 0.01 e in the median, and by about 0.3 e at most, in perchlorates, where our DFT code's match a calculation with all the electrons."}, "notes": ["A Bader charge is not an oxidation state: in a salt it's usually smaller, and in an alloy it also counts how the atoms share the space.", "Our own script averages the atoms' charges, and gives any maximum of the density on a bond between two like atoms of a non-metal or metalloid to those atoms.", "Electrons between the atoms, as in an electride, count as an atom's unless the density has a maximum there.", "The remaining notes are on the crystal's structure and ground state.", "r²SCAN can give a metal moments that are too large, or that the real one lacks, and can choose the wrong order."], "values": {"mean_charges_e": {"Ti": 0.91, "V": -0.04, "In": -1.35}, "mean_basin_volumes_Å3": {"Ti": 13.3, "V": 17.2, "In": 25.5}}, "structure": {"cell": {"a": 4.671, "c": 5.711}, "sites": [["Ti", "1a", 0, 0, 0], ["Ti", "2d", "1/3", "2/3", 0.3137], ["V", "1b", 0, 0, 0.5], ["In", "2d", "1/3", "2/3", 0.8]], "relaxed_in": "r²SCAN", "starting_structure": "a guess, made by putting other elements into a known structure and scaling its cell"}, "ground_state": {"method": "r²SCAN", "program": "our DFT code", "energy_above_hull_meV_per_atom": 48, "magnetic_order": "ferromagnetic"}, "run_times": {"this_property": ["Our DFT code, r²SCAN single point with Bader charges (6 atoms, 1,152 k-points, spin-polarised): 75 s on 4 vCPUs (AMD EPYC)."]}}